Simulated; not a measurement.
{"property": "nucleation of a metal on a surface: a small cluster", "metal": "Mn", "atoms": 3, "substrate": "bare Ge(100), with buckled dimers (p(2×2))", "series": ["Mn clusters on bare Ge(100), with buckled dimers (p(2×2)), by the number of atoms", "Clusters of 3 atoms on bare Ge(100), with buckled dimers (p(2×2)), by the metal", "Clusters of 3 Mn atoms, by the substrate"], "slab": "The slab was cut from the bulk crystal, with 7 atomic layers and an H-capped back. The lowest 2 layers and their H are held. Its cell has 72 atoms. The p(2×2) buckling stands in for the real face's closely related c(4×2).", "method": "Plane-wave PAW DFT in our DFT code, with a dipole correction, a 2×2 k-mesh shifted off Γ and 0.03 eV of Gaussian smearing, from which the energies are extrapolated to none. r²SCAN+rVV10 (cutoff 510 eV) chose the structures. PBEsol (510 eV) and rev-vdW-DF2 (510 eV) relaxed those again wherever they give a value, with no wider search. All are on r²SCAN+rVV10's lattice. In our DFT code each final energy had a search for lower electronic states with collinear spins, which doesn't try every magnetic order. There is no spin–orbit, zero-point or thermal term, and no vibrations were calculated. The free atom is in each method's lowest state, which needn't be the real atom's.", "search": "The learned potentials PET-MAD-S v1.6.0 and PET-OMat-S v1.0.0 (with D3) and a third one relaxed 594 random, grown and altered starts, some of them as deep as the lone adatom, and any that split or came within 4.3 Å of its periodic image was dropped. r²SCAN+rVV10 at 450 eV on a 1×1 k-mesh shifted off Γ began to relax 15 of their low structures, and went on with 5, of which 4 had the full settings. A potential also chose some of the relaxations' steps, but every structure here ends on DFT's own forces (at most 0.06 eV/Å, or 0.08 in the other relaxed methods). The lone adatom was relaxed from a structure that another search had found.", "definitions": "On the learned potentials most of this metal's clusters break bonds of this surface, so flat and heaped ones aren't compared. The energies are of the lowest structure that was met by relaxing clusters onto the surface, and include any reaction, so the binding against free atoms is only a lower bound. A positive binding is a gain.", "known_errors": "This method missed our own marks against measurements. In r²SCAN+rVV10, dimers' binding on metals had a median error of 47% (0.09 eV; always guessing the measured median gives 34%), too strong in 6 of 14, with the right sign in 10 of 11 changes over 0.1 eV. Lone atoms' binding, nearly all on metals, had a median error of 26% (0.53 eV; always guessing the measured median gives 15%), too strong in 21 of 26, with the right sign in 48 of 62 changes over 0.1 eV. Whether the flat cluster of six is the lower gave the observed wetting in 50 of 59 pairs, and wrongly said 'wets' in 9 and 'does not wet' in 0, while guessing that metals alone are wetted gets 50. No nitride, silica or passivated face was among these. A search of twice the effort from another seed, on 5 random pairs of this sort, ended over 0.1 eV lower for 3 of 10 structures and as much higher for 1 (by at most 0.6 eV, or 4% of that one's binding against free atoms).", "doubts": ["Some of these results are doubtful; see the notes after them."], "energies_eV": {"binding per atom, against lone adatoms": {"r²SCAN+rVV10": -0.09, "PBEsol": -0.39, "rev-vdW-DF2": -0.2}, "binding per atom, against free atoms": {"r²SCAN+rVV10": 3.05, "PBEsol": 3.7, "rev-vdW-DF2": 3.15}}, "agreement_on_the_sign": {"binding per atom, against lone adatoms": "all 3 methods agree"}, "structures_in_r²SCAN+rVV10": {"surface_cell_ang": [[11.31, 0.0], [0.0, 11.31]], "lowest": {"shape": "a line", "distances_between_neighbours_ang": [2.65, 2.87], "each_atom's_nearest_in_the_slab_ang": ["Ge 2.45, Ge 2.50, Ge 2.50, Ge 2.67, Ge 2.73, Ge 2.74", "Ge 2.48, Ge 2.60, Ge 2.61, Ge 2.70, Ge 2.77", "Ge 2.50, Ge 2.61, Ge 2.71, Ge 2.86"], "heights_over_the_clean_slab's_highest_atom_but_H_ang": [-2.08, -1.53, -0.13], "slab_bonds_parted": {"Ge–Ge": 3}, "largest_move_of_a_slab_atom_but_H_ang": 2.58, "bader_charge_e": 1.85, "atoms'_Hirshfeld_moments_muB": [3.4, -4.0, 4.2], "moment_of_the_cell_muB": 3.0, "highest_filled_and_lowest_empty_level_on_the_mesh_from_the_vacuum_eV": [-5.0, -4.63], "binding_within_the_cluster_lifted_off_and_frozen_eV": 1.22, "binding_of_that_frozen_cluster_to_the_slab_eV": 7.93, "distance_to_its_periodic_image_ang": 7.3, "atoms_from_its_middle_ang": ["Mn 0.94 -2.35 -0.83", "Mn 0.22 0.13 -0.28", "Mn -1.17 2.22 1.11"], "nearest_slab_atoms_ang": ["Ge 0.75 -2.34 -3.27", "Ge -0.59 1.94 -1.78", "Ge -0.72 -3.92 -1.84", "Ge 2.49 -0.48 -1.43", "Ge -2.05 3.63 -0.75", "Ge 0.70 0.75 2.20", "Ge 1.96 -3.54 1.33", "Ge 0.10 -1.70 1.69", "Ge -3.83 2.50 0.74", "Ge 3.61 -2.47 -0.23", "Ge -1.73 -2.13 -0.18", "Ge 2.60 1.25 0.58", "Ge 0.83 -5.15 -0.28", "Ge -0.98 5.07 1.07"]}}, "lone_adatom": {"binding_against_the_free_atom_eV": {"r²SCAN+rVV10": 3.14, "PBEsol": 4.09, "rev-vdW-DF2": 3.35}, "in_r²SCAN+rVV10": {"each_atom's_nearest_in_the_slab_ang": ["Ge 2.47, Ge 2.47, Ge 2.55, Ge 2.58, Ge 2.63, Ge 2.74"], "heights_over_the_clean_slab's_highest_atom_but_H_ang": [-2.05], "largest_move_of_a_slab_atom_but_H_ang": 1.04, "bader_charge_e": 0.67, "atoms'_Hirshfeld_moments_muB": [3.7], "moment_of_the_cell_muB": 5.0, "highest_filled_and_lowest_empty_level_on_the_mesh_from_the_vacuum_eV": [-4.95, -4.71]}}, "free_atom's_unpaired_electrons": {"r²SCAN+rVV10": 5.0, "PBEsol": 5.0, "rev-vdW-DF2": 5.0, "HSE06+D3(BJ)": 5.0, "r²SCAN+rVV10 in VASP": 5.0}, "clean_slab_in_r²SCAN+rVV10": {"band_edges_from_the_vacuum_on_a_2x2_mesh_through_Gamma_eV": [-4.95, -4.65]}, "other_runs": "Those of the lone adatom, the clean slab and the other references are in this pair's record of two atoms, and each smaller cluster's in its own.", "notes_on_the_results": {"doubts": ["Under the lone adatom, a slab atom over 4.5 Å away moved by 0.9 Å, so its energy may include a change of the surface itself.", "The lone adatom lies 2.0 Å below the slab's highest atom but H, and so in the surface or a hollow of it.", "Under the lowest cluster, a slab atom over 4.5 Å away moved by 0.9 Å, so its energy may include a change of the surface itself.", "An atom of the lowest cluster lies 2.1 Å below the slab's highest atom but H, and so in the surface or a hollow of it.", "In r²SCAN+rVV10 the lone adatom has sunk into the surface, while 1 of the 3 atoms of the cluster that the energies use lies over 1.5 Å higher. So its bindings against lone adatoms include the cost of bringing those up, and don't say how atoms bind when they meet on top of the surface.", "The lowest cluster of 2 lies at another depth than this size's, by over 1.5 Å. So a binding that counts from such a one includes a change of place, and can be large and of either sign.", "On the learned potentials, bonds of the slab parted under 59% of the clusters of four that were let down on it. Such structures are many, so a lower one may well have been missed, for the lone adatom too."]}, "run_times": ["relaxations with a learned potential, and not DFT, 2 runs (75 atoms): 6 to 7 s each on one shared H100.", "search for a cluster's structures on the learned potential PET-MAD-S v1.6.0 (75 atoms): 860 s on 8 vCPUs (AMD EPYC).", "search for a cluster's structures on the learned potential PET-OMat-S v1.0.0 (75 atoms): 612 s on 8 vCPUs (AMD EPYC).", "r²SCAN+rVV10 points of a first look at a cluster, in our DFT code, 4 runs (75 atoms): 166 to 217 s each on 8 vCPUs (AMD EPYC, AMD EPYC 9755, Intel Xeon).", "r²SCAN+rVV10 points of a first look at a cluster (first steps chosen on PET-OMat-S v1.0.0, corrected to them), in our DFT code (75 atoms): 190 s on 8 vCPUs (AMD EPYC 9755).", "r²SCAN+rVV10 points of a first look at a cluster (first steps chosen on PET-MAD-S v1.6.0, corrected to them), in our DFT code, 3 runs (75 atoms): 182 to 329 s each on 8 vCPUs (AMD EPYC, AMD EPYC 9755).", "r²SCAN+rVV10 points that relax a cluster (first steps chosen on PET-OMat-S v1.0.0, corrected to them), in our DFT code (75 atoms): 169 s on 8 vCPUs (AMD EPYC).", "r²SCAN+rVV10 points that relax a cluster, in our DFT code (75 atoms): 58 s on 8 vCPUs (AMD EPYC).", "r²SCAN+rVV10 points that relax a cluster, with the search for lower states (first steps chosen on PET-OMat-S v1.0.0, corrected to them), in our DFT code (75 atoms): 439 s on 16 vCPUs (AMD EPYC).", "r²SCAN+rVV10 points that relax a cluster, with the search for lower states, in our DFT code (75 atoms): 662 s on 16 vCPUs (Intel Xeon).", "search for a cluster's structures at the lone adatom's depth, on the learned potential PET-MAD-S v1.6.0, 2 runs (75 atoms): 164 s each on 16 vCPUs (AMD EPYC).", "search for a cluster's structures at the lone adatom's depth, on the learned potential PET-OMat-S v1.0.0, 2 runs (75 atoms): 99 to 101 s each on 16 vCPUs (AMD EPYC).", "r²SCAN+rVV10 points of a first look at a cluster (first steps chosen on PET-MAD-S v1.6.0, corrected to them), in our DFT code, 3 runs (75 atoms): 27 to 31 s each on one H100.", "r²SCAN+rVV10 points of a first look at a cluster (first steps chosen on PET-OMat-S v1.0.0, corrected to them), in our DFT code, 4 runs (75 atoms): 19 to 25 s each on one H100.", "r²SCAN+rVV10 points that relax a cluster (first steps chosen on PET-OMat-S v1.0.0, corrected to them), in our DFT code, 2 runs (75 atoms): 30 to 31 s each on one H100.", "r²SCAN+rVV10 points that relax a cluster, with the search for lower states (first steps chosen on PET-OMat-S v1.0.0, corrected to them), in our DFT code, 2 runs (75 atoms): 40 to 53 s each on one H100.", "r²SCAN+rVV10 points that relax a cluster (first steps chosen on PET-MAD-S v1.6.0, corrected to them), in our DFT code (75 atoms): 38 s on one H100.", "PBEsol points that relax a cluster, with the search for lower states (first steps chosen on PET-OMat-S v1.0.0, corrected to them), in our DFT code (75 atoms): 41 s on one H100.", "rev-vdW-DF2 points that relax a cluster, with the search for lower states (first steps chosen on PET-OMat-S v1.0.0, corrected to them), in our DFT code (75 atoms): 57 s on one H100.", "r²SCAN+rVV10 single points of a cluster lifted off its slab, with the search for lower states, in our DFT code (3 atoms): 23 s on one H100."]}